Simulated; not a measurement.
{"material": "I4₁/a BaMoO₄(001) on P4/nmm SrTiN₂(001)", "family": "junctions of semiconductors and insulators", "design": {"substrate": "SrTiN2", "film": "BaMoO4", "fit": 1}, "method": "One abrupt interface between two stoichiometric slabs in vacuum, at 0 K, with the film strained to the substrate. Indices are on the axes of each space group's standard setting. Each crystal was relaxed beforehand in r²SCAN+rVV10 in VASP. The learned potential PET-MAD ranked its faces and endings, and with D3 chose the arrangement, and but for magnetic metals and some other magnets set the film's thinning and inner displacements and each slab's far face, which DFT holds as they are. r²SCAN+rVV10 in our DFT code (PAW, 480 eV, dipole correction) relaxed up to 6 Å on each side of the interface, and the same atoms of each slab alone, for up to three pairs of endings. The values are those of the pair with the highest work of separation less the cost of its two cuts, which is the potential's less what the bare slabs gain in DFT. Band edges are those of the unstrained bulk crystals in HSE06, plus any spin–orbit shift from r²SCAN in VASP, lined up by the atoms' potentials in each slab's middle, and followed to the interface along any field there.", "check_against_measurements": {"summary": "The valence offsets were compared with published measurements on 103 pairs, whatever face was measured, and the conduction offsets on 40, many of them derived from measured gaps. They were 0.91 and 0.93 eV off (root mean square). Half of the valence offsets were within 0.38 eV, but 19 missed by over 1 eV, and the worst by 3.9 eV. Sorted afterwards, those with a face that is said to be made neutral by a partly filled plane, or with a warning of a field, did no better than predicting no change, and those with a gap of over 6 eV were about 1.2 eV off. The work and the dipole are unchecked. About a fifth of the library was added after this comparison: most of its magnets, ordered alloys and semimetals, every crystal of over 24 atoms, and those with Pr, Nd or a noble gas.", "properties": {"valence offset": {"bar": "missed, with a mean error in a change of 0.92 eV, against a bar of 0.35 and 1.76 for predicting no change", "least_change_taken_as_resolved": "0.95 eV"}, "conduction offset": {"bar": "missed, with a mean error in a change of 0.70 eV, against a bar of 0.35 and 1.42 for predicting no change", "least_change_taken_as_resolved": "0.95 eV"}}}, "known_limit": "Our DFT code often warns that a k-mesh, which is shifted off Γ, lacks the crystal's symmetry. For 107 bulk crystals with that warning, the HSE06 gaps were within 0.1 eV of VASP's. Its effect on the slabs is untested.", "warnings": ["Nothing tests how far the two crystals would react in time, or whether this interface could be grown. Other faces, endings or oxygen contents can give very different values."], "substrate": {"formula": "SrTiN2", "space_group": "P4/nmm", "lattice_lengths_A": [3.877, 3.877, 7.692], "face": "(001)", "cells_in_the_ending": 1, "outer_planes_before_relaxing": "SrN, Ti at 1.9 Å, N₂ at 2.6 Å", "on_the_relaxed_bare_face": "each element's outermost atom lies at a depth of 0.0 Å for Sr, 0.1 Å for N and 1.9 Å for Ti", "hse06_gap_eV": 1.92, "r2scan_rvv10_gap_without_spin_orbit_coupling_eV": 1.15, "spin_orbit_coupling_included": true, "bare_ionisation_energy_eV": 3.2, "bare_electron_affinity_eV": 1.29}, "film": {"formula": "BaMoO4", "space_group": "I4_1/a", "lattice_lengths_A": [5.588, 5.588, 12.626], "face": "(001)", "cells_in_the_ending": 1, "outer_planes_before_relaxing": "O₂, BaMo at 1.0 Å, O₂ at 2.0 Å", "on_the_relaxed_bare_face": "each element's outermost atom lies at a depth of 0.0 Å for O, 0.9 Å for Ba and 1.0 Å for Mo", "note": "The lattice lengths are the unstrained crystal's, and the bare levels the strained film's.", "hse06_gap_eV": 5.52, "r2scan_rvv10_gap_without_spin_orbit_coupling_eV": 4.45, "spin_orbit_coupling_included": true, "bare_ionisation_energy_eV": 8.01, "bare_electron_affinity_eV": 2.48}, "fit": "1 cell of BaMoO₄(001) on 2 of SrTiN₂(001), with [010] along [110], in 30.1 Å² and 84 atoms; the film is strained by −1.9% and −1.9% in the plane and +1.5% along its normal", "values": {"valence_offset_eV": -3.67, "conduction_offset_eV": -0.07, "work_of_separation_J_per_m2": 0.83, "shortest_distance_across_A": 2.49, "interface_dipole_eV": 1.13, "alignment": "between types I and II, as the two conduction edges are nearly level"}, "standard_errors": {}, "definitions": {"valence_offset_eV": "The film's valence edge less the substrate's.", "conduction_offset_eV": "The film's conduction edge less the substrate's.", "work_of_separation_J_per_m2": "The energy to part the interface into two relaxed slabs, with the film still strained.", "shortest_distance_across_A": "The shortest distance between an atom of the substrate and one of the film.", "interface_dipole_eV": "How far joining raises the film's levels against the substrate's, from where a common vacuum level puts them."}, "search": ["the learned potential PET-MAD, with D3's dispersion, relaxed 32 placings, and has a work of separation of 1.02 J/m² for this one", "SrTiN₂ ends, before relaxing and in one cell of its face, in SrN, Ti at 1.9 Å, N₂ at 2.6 Å", "BaMoO₄ ends, before relaxing and in one cell of its face, in O₂, BaMo at 1.0 Å, O₂ at 2.0 Å"], "other_endings": [], "bonding": "shortest distance across 2.49 Å (O–Sr, the film's atom first); contacts within 1.17 times their covalent radii and 0.7 Å of both atoms' shortest: O–Sr 6.7 per nm² at 2.49–2.52 Å, Ba–N 3.3 per nm² at 3.09 Å", "structure": {"cell_A": [[3.877, 3.877, 0.0], [-3.877, 3.877, 0.0], [0.0, 0.0, 56.0]], "symbols": "Sr N Ti N N Ti N Sr Sr N Ti N N Ti N Sr Sr N Ti N N Ti N Sr Sr N Ti N N Ti N Sr Sr N Ti N N Ti N Sr Sr N Ti N N Ti N Sr O O Ba Mo O O O O Ba Mo O O O O Ba Mo O O O O Ba Mo O O O O Ba Mo O O O O Ba Mo O O", "substrate_atoms": 48, "positions_from_the_learned_potential_A": [[0.01, 1.94, 7.58], [-1.93, 3.88, 7.74], [-1.94, 3.88, 9.55], [3.87, 3.88, 10.21], [1.93, 1.94, 10.21], [-0.0, 1.94, 10.87], [0.0, 1.94, 12.7], [-1.94, 3.88, 12.81], [0.0, 1.94, 15.3], [-1.94, 3.88, 15.4], [-1.94, 3.88, 17.23], [0.0, 0.0, 17.9], [1.94, 1.94, 17.9], [0.0, 1.94, 18.56], [0.0, 1.94, 20.39], [-1.94, 3.88, 20.5], [0.0, 1.94, 22.99], [-1.94, 3.88, 23.09], [-1.93, 3.88, 24.93], [-0.0, 0.01, 25.53], [1.93, 1.94, 25.6], [-0.01, 1.93, 26.26], [-0.05, 1.91, 28.08], [-1.92, 3.9, 28.26], [0.01, 5.82, 7.58], [1.94, 3.88, 7.74], [1.94, 3.88, 9.55], [-0.0, 3.88, 10.21], [1.93, 5.82, 10.21], [-0.0, 5.82, 10.87], [-0.0, 5.82, 12.7], [1.94, 3.88, 12.81], [-0.0, 5.82, 15.3], [1.94, 3.88, 15.4], [1.94, 3.88, 17.23], [0.0, 3.88, 17.9], [-1.94, 1.94, 17.9], [-0.0, 5.82, 18.56], [-0.0, 5.82, 20.39], [1.94, 3.88, 20.5], [-0.0, 5.82, 22.99], [1.94, 3.88, 23.09], [1.94, 3.88, 24.93], [-0.0, 3.87, 25.6], [-1.93, 1.94, 25.52], [0.02, 5.83, 26.23], [0.06, 5.88, 28.0], [1.91, 3.83, 28.27], [-0.72, 6.8, 48.42], [0.38, 3.65, 48.41], [-2.11, 3.29, 47.48], [1.77, 3.29, 47.41], [2.18, 4.74, 46.46], [1.37, 1.83, 46.46], [-0.58, 3.82, 45.27], [0.25, 6.63, 45.26], [-0.17, 1.35, 44.27], [-0.17, 5.22, 44.27], [-1.57, 5.62, 43.26], [1.24, 4.83, 43.26], [-0.7, 2.89, 42.07], [-3.51, 3.68, 42.07], [1.77, 3.28, 41.07], [-2.11, 3.29, 41.06], [-1.71, 4.69, 40.06], [1.38, 5.76, 40.06], [3.31, 3.82, 38.87], [0.23, 2.75, 38.87], [-0.17, 5.22, 37.86], [-0.17, 1.35, 37.86], [-1.57, 1.74, 36.85], [-2.64, 4.83, 36.86], [-0.7, 6.77, 35.66], [0.37, 3.68, 35.66], [-2.13, 3.31, 34.74], [1.78, 3.32, 34.67], [2.3, 4.72, 33.69], [1.46, 1.92, 33.61], [-0.35, 3.93, 32.81], [0.47, 6.66, 32.02], [-0.11, 1.48, 31.51], [-0.02, 5.05, 31.49], [-1.51, 5.0, 30.53], [1.34, 4.26, 30.66]], "relaxed_positions_A": [[0.01, 1.94, 7.58], [-1.93, 3.88, 7.74], [-1.94, 3.88, 9.55], [3.87, 3.88, 10.21], [1.93, 1.94, 10.21], [-0.0, 1.94, 10.87], [0.0, 1.94, 12.7], [-1.94, 3.88, 12.81], [0.0, 1.94, 15.3], [-1.94, 3.88, 15.4], [-1.94, 3.88, 17.23], [0.0, 0.0, 17.9], [1.94, 1.94, 17.9], [0.0, 1.94, 18.56], [0.0, 1.94, 20.39], [-1.94, 3.88, 20.5], [0.0, 1.94, 22.99], [-1.94, 3.88, 23.09], [-1.94, 3.88, 24.92], [0.0, 0.01, 25.55], [1.93, 1.94, 25.62], [-0.01, 1.93, 26.27], [-0.05, 1.9, 28.12], [-1.91, 3.9, 28.15], [0.01, 5.82, 7.58], [1.94, 3.88, 7.74], [1.94, 3.88, 9.55], [-0.0, 3.88, 10.21], [1.93, 5.82, 10.21], [-0.0, 5.82, 10.87], [0.0, 5.82, 12.7], [1.94, 3.88, 12.81], [0.0, 5.82, 15.3], [1.94, 3.88, 15.4], [1.94, 3.88, 17.23], [0.0, 3.88, 17.9], [-1.94, 1.94, 17.9], [0.0, 5.82, 18.56], [0.0, 5.82, 20.39], [1.94, 3.88, 20.5], [0.0, 5.82, 22.99], [1.94, 3.88, 23.09], [1.94, 3.88, 24.92], [-0.0, 3.87, 25.63], [-1.93, 1.94, 25.56], [0.02, 5.84, 26.25], [0.06, 5.9, 28.04], [1.9, 3.84, 28.15], [-0.77, 6.77, 48.22], [0.33, 3.63, 48.21], [-2.16, 3.26, 47.28], [1.72, 3.26, 47.21], [2.13, 4.72, 46.26], [1.32, 1.8, 46.26], [-0.63, 3.8, 45.07], [0.2, 6.6, 45.06], [-0.22, 1.33, 44.06], [-0.22, 5.2, 44.06], [-1.62, 5.6, 43.06], [1.19, 4.81, 43.06], [-0.75, 2.87, 41.87], [-3.56, 3.65, 41.87], [1.72, 3.26, 40.86], [-2.15, 3.26, 40.86], [-1.76, 4.66, 39.85], [1.33, 5.73, 39.85], [3.27, 3.79, 38.67], [0.18, 2.73, 38.67], [-0.22, 5.2, 37.66], [-0.22, 1.32, 37.66], [-1.62, 1.72, 36.65], [-2.69, 4.81, 36.65], [-0.75, 6.75, 35.46], [0.32, 3.65, 35.46], [-2.18, 3.31, 34.47], [1.75, 3.32, 34.45], [2.33, 4.72, 33.52], [1.47, 1.92, 33.39], [-0.28, 3.94, 32.72], [0.45, 6.66, 31.88], [-0.1, 1.5, 31.19], [-0.0, 5.02, 31.36], [-1.51, 4.86, 30.45], [1.36, 4.21, 30.56]], "largest_force_eV_per_A": 0.039}, "run_times": ["structure search with the learned potential PET-MAD and D3 (84 atoms): 171 s on 16 vCPUs (AMD EPYC).", "r²SCAN+rVV10 potentials and edges of a bulk crystal in our DFT code, 2 runs (8 to 12 atoms): 6 to 14 s each on 16 vCPUs (AMD EPYC).", "HSE06 band edges of a bulk crystal in our DFT code, 2 runs (8 to 12 atoms): 4 to 9 s each on 16 vCPUs (AMD EPYC).", "r²SCAN+rVV10 relaxation of a slab in our DFT code, 3 runs (36 to 84 atoms): 75 to 611 s each on 16 vCPUs (Intel Xeon).", "r²SCAN+rVV10 single point of a slab in our DFT code, 3 runs (36 to 84 atoms): 22 to 128 s each on 16 vCPUs (Intel Xeon)."]}